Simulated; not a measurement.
{"material": "R-3m RbLuSe₂(10-11) on Pna2₁ MgSiN₂(100)", "family": "junctions of semiconductors and insulators", "design": {"substrate": "MgSiN2", "film": "RbLuSe2", "fit": 1}, "method": "One abrupt interface between two stoichiometric slabs in vacuum, at 0 K, with the film strained to the substrate. Indices are on the axes of each space group's standard setting. Each crystal was relaxed beforehand in r²SCAN+rVV10 in VASP. The learned potential PET-MAD ranked its faces and endings, and with D3 chose the arrangement, and but for magnetic metals and some other magnets set the film's thinning and inner displacements and each slab's far face, which DFT holds as they are. r²SCAN+rVV10 in our DFT code (PAW, 480 eV, dipole correction) relaxed up to 6 Å on each side of the interface, and the same atoms of each slab alone, for up to three pairs of endings. The values are those of the pair with the highest work of separation less the cost of its two cuts, which is the potential's less what the bare slabs gain in DFT. Band edges are those of the unstrained bulk crystals in HSE06, plus any spin–orbit shift from r²SCAN in VASP, lined up by the atoms' potentials in each slab's middle, and followed to the interface along any field there.", "check_against_measurements": {"summary": "The valence offsets were compared with published measurements on 103 pairs, whatever face was measured, and the conduction offsets on 40, many of them derived from measured gaps. They were 0.91 and 0.93 eV off (root mean square). Half of the valence offsets were within 0.38 eV, but 19 missed by over 1 eV, and the worst by 3.9 eV. Sorted afterwards, those with a face that is said to be made neutral by a partly filled plane, or with a warning of a field, did no better than predicting no change, and those with a gap of over 6 eV were about 1.2 eV off. The work and the dipole are unchecked. About a fifth of the library was added after this comparison: most of its magnets, ordered alloys and semimetals, every crystal of over 24 atoms, and those with Pr, Nd or a noble gas.", "properties": {"valence offset": {"bar": "missed, with a mean error in a change of 0.92 eV, against a bar of 0.35 and 1.76 for predicting no change", "least_change_taken_as_resolved": "0.95 eV"}, "conduction offset": {"bar": "missed, with a mean error in a change of 0.70 eV, against a bar of 0.35 and 1.42 for predicting no change", "least_change_taken_as_resolved": "0.95 eV"}}}, "known_limit": "Where our DFT code holds a lanthanide's 4f shell in the core, it uses pslibrary's PAW files with an added f projector. That projector was set by agreement with VASP, so a repeat in VASP isn't wholly independent.", "warnings": ["The 4f electrons of Lu are held in the core, as for a trivalent atom, by pslibrary's PAW files with an added f projector that was set by agreement with VASP.", "Nothing tests how far the two crystals would react in time, or whether this interface could be grown. Other faces, endings or oxygen contents can give very different values."], "caution": "Some of these results are doubtful; see the notes after them.", "substrate": {"formula": "MgSiN2", "space_group": "Pna2_1", "lattice_lengths_A": [5.261, 6.445, 4.974], "face": "(100)", "cells_in_the_ending": 1, "outer_planes_before_relaxing": "MgSiN, N at 0.3 Å, MgSiN at 0.9 Å, N at 1.1 Å", "on_the_relaxed_bare_face": "each element's outermost atom lies at a depth of 0.0 Å for N, 0.0 Å for Mg and 0.6 Å for Si", "hse06_gap_eV": 5.59, "r2scan_rvv10_gap_without_spin_orbit_coupling_eV": 4.77, "spin_orbit_coupling_included": false, "bare_ionisation_energy_eV": 6.37, "bare_electron_affinity_eV": 0.78}, "film": {"formula": "RbLuSe2", "space_group": "R-3m", "lattice_lengths_A": [4.111, 4.111, 23.668], "face": "(10-11)", "cells_in_the_ending": 2, "outer_planes_before_relaxing": "Rb, Se₂ at 0.8 Å, Lu₂ at 1.8 Å, Se₂ at 2.7 Å", "on_the_relaxed_bare_face": "each element's outermost atom lies at a depth of 0.0 Å for Rb, 1.0 Å for Se and 2.2 Å for Lu", "note": "The lattice lengths are the unstrained crystal's, and the bare levels the strained film's.", "hse06_gap_eV": 2.65, "r2scan_rvv10_gap_without_spin_orbit_coupling_eV": 2.34, "spin_orbit_coupling_included": true, "bare_ionisation_energy_eV": 4.35, "bare_electron_affinity_eV": 1.7}, "fit": "2 cells of RbLuSe₂(10-11) on 2 of MgSiN₂(100), with [1-210] along [01-1], in 64.1 Å² and 160 atoms; the film is strained by −0.9% and −1.4% in the plane and +0.6% along its normal", "values": {"valence_offset_eV": 1.15, "conduction_offset_eV": -1.79, "work_of_separation_J_per_m2": 0.73, "shortest_distance_across_A": 2.12, "interface_dipole_eV": -0.87, "alignment": "straddling (type I), with the lower conduction edge in RbLuSe₂ and the higher valence edge in RbLuSe₂"}, "standard_errors": {}, "definitions": {"valence_offset_eV": "The film's valence edge less the substrate's.", "conduction_offset_eV": "The film's conduction edge less the substrate's.", "work_of_separation_J_per_m2": "The energy to part the interface into two relaxed slabs, with the film still strained.", "shortest_distance_across_A": "The shortest distance between an atom of the substrate and one of the film.", "interface_dipole_eV": "How far joining raises the film's levels against the substrate's, from where a common vacuum level puts them."}, "search": ["the learned potential PET-MAD, with D3's dispersion, relaxed 32 placings, and has a work of separation of 0.74 J/m² for this one", "MgSiN₂ ends, before relaxing and in one cell of its face, in MgSiN, N at 0.3 Å, MgSiN at 0.9 Å, N at 1.1 Å", "RbLuSe₂(10-11) is made neutral by a partly filled outer plane, and ends, before relaxing and in 2 cells of its face, in Rb, Se₂ at 0.8 Å, Lu₂ at 1.8 Å, Se₂ at 2.7 Å"], "other_endings": [], "bonding": "shortest distance across 2.12 Å (Lu–N, the film's atom first); contacts within 1.17 times their covalent radii and 0.7 Å of both atoms' shortest: Lu–N 1.6 per nm² at 2.12 Å, Se–Si 1.6 per nm² at 2.46 Å, Se–Mg 3.1 per nm² at 2.61–3.05 Å, Rb–N 3.1 per nm² at 2.74–3.06 Å, Rb–Si 1.6 per nm² at 3.28 Å", "structure": {"cell_A": [[4.974, 6.445, 0.0], [-4.974, 6.445, 0.0], [0.0, 0.0, 53.76]], "symbols": "N Mg Si N N Si Mg N N Mg Si N N Si Mg N N Mg Si N N Si Mg N N Mg Si N N Si Mg N N Mg Si N N Si Mg N N Mg Si N N Si Mg N N Mg Si N N Si Mg N N Mg Si N N Si Mg N N Mg Si N N Si Mg N N Mg Si N N Si Mg N N Mg Si N N Si Mg N N Mg Si N N Si Mg N N Mg Si N N Si Mg N N Mg Si N N Si Mg N Rb Se Se Lu Lu Se Se Rb Rb Se Se Lu Lu Se Se Rb Rb Se Se Lu Lu Se Se Rb Rb Se Se Lu Lu Se Se Rb Rb Se Se Lu Lu Se Se Rb Rb Se Se Lu Lu Se Se Rb", "substrate_atoms": 112, "positions_from_the_learned_potential_A": [[0.39, 5.49, 6.87], [2.4, 5.61, 6.92], [-2.66, 8.91, 7.43], [0.69, 2.6, 7.22], [-1.78, 10.3, 7.66], [-0.02, 10.56, 7.72], [-0.0, 7.2, 7.77], [-2.09, 7.42, 7.97], [0.36, 4.2, 9.49], [2.49, 4.06, 9.67], [-2.57, 7.23, 9.69], [-4.28, 7.06, 9.78], [3.19, 5.84, 10.31], [-0.05, 12.07, 10.4], [-0.0, 8.87, 10.47], [-2.11, 8.66, 10.6], [0.38, 5.44, 12.1], [2.48, 5.65, 12.23], [-2.55, 8.86, 12.3], [0.69, 2.61, 12.41], [-1.79, 10.28, 12.93], [-0.06, 10.48, 13.04], [-0.0, 7.24, 13.11], [-2.1, 7.45, 13.24], [0.38, 4.22, 14.73], [2.48, 4.01, 14.86], [-2.55, 7.25, 14.93], [-4.28, 7.06, 15.04], [3.18, 5.83, 15.56], [-0.06, 12.08, 15.67], [-0.0, 8.88, 15.74], [-2.1, 8.67, 15.87], [0.38, 5.44, 17.36], [2.48, 5.65, 17.49], [-2.55, 8.86, 17.56], [0.69, 2.61, 17.67], [-1.79, 10.28, 18.19], [-0.06, 10.48, 18.3], [-0.0, 7.24, 18.37], [-2.1, 7.45, 18.5], [0.37, 4.22, 19.97], [2.47, 4.03, 20.12], [-2.55, 7.26, 20.19], [-4.28, 7.08, 20.3], [3.19, 5.84, 20.84], [-0.07, 12.12, 20.91], [-0.01, 8.84, 20.92], [-2.12, 8.69, 21.09], [0.41, 5.43, 22.53], [2.47, 5.67, 22.81], [-2.52, 8.77, 22.82], [0.72, 2.59, 22.96], [-1.78, 10.27, 23.39], [-0.16, 10.44, 23.16], [-0.06, 7.17, 23.56], [-2.06, 7.41, 23.68], [0.39, 11.93, 6.87], [-2.57, 5.61, 6.92], [2.31, 8.91, 7.43], [0.69, 9.04, 7.22], [-1.78, 3.86, 7.66], [-0.02, 4.11, 7.72], [-0.0, 0.76, 7.77], [2.89, 7.42, 7.97], [0.36, 10.65, 9.49], [-2.49, 4.06, 9.67], [2.41, 7.23, 9.69], [0.7, 7.06, 9.78], [-1.78, 5.84, 10.31], [-0.05, 5.63, 10.4], [-0.0, 2.42, 10.47], [2.87, 8.66, 10.6], [0.38, 11.89, 12.1], [-2.49, 5.65, 12.23], [2.42, 8.86, 12.3], [0.69, 9.05, 12.41], [-1.79, 3.84, 12.93], [-0.06, 4.03, 13.04], [-0.0, 0.79, 13.11], [2.87, 7.45, 13.24], [0.38, 10.67, 14.73], [-2.49, 4.01, 14.86], [2.42, 7.25, 14.93], [0.69, 7.06, 15.04], [-1.79, 5.83, 15.56], [-0.06, 5.64, 15.67], [-0.0, 2.43, 15.74], [2.87, 8.67, 15.87], [0.38, 11.89, 17.36], [-2.49, 5.65, 17.49], [2.42, 8.86, 17.56], [0.69, 9.05, 17.67], [-1.79, 3.84, 18.19], [-0.06, 4.03, 18.3], [-0.0, 0.79, 18.37], [2.87, 7.45, 18.5], [0.38, 10.68, 20.01], [-2.48, 4.01, 20.13], [2.43, 7.26, 20.2], [0.7, 7.05, 20.28], [-1.8, 5.83, 20.81], [-0.08, 5.64, 20.88], [0.0, 2.43, 21.01], [2.86, 8.66, 21.17], [0.4, 11.95, 22.66], [-2.46, 5.64, 22.84], [2.48, 8.84, 22.91], [0.72, 9.04, 22.97], [-1.73, 3.82, 23.49], [-0.06, 4.04, 23.43], [0.03, 0.86, 23.83], [2.75, 7.42, 23.87], [0.04, 2.8, 46.89], [-1.77, 9.39, 45.91], [-4.16, 6.14, 45.98], [0.56, 10.16, 44.76], [-1.88, 6.95, 44.73], [-1.66, 4.17, 44.03], [0.81, 7.44, 44.0], [1.58, 4.3, 43.28], [4.03, 7.43, 43.32], [-0.16, 10.76, 42.23], [-2.67, 7.53, 42.22], [-2.49, 4.83, 41.38], [-0.01, 8.06, 41.38], [0.07, 5.44, 40.41], [2.56, 8.66, 40.41], [3.29, 5.48, 39.6], [0.8, 2.26, 39.6], [-3.43, 5.53, 38.79], [-0.95, 8.76, 38.79], [-0.85, 6.13, 37.83], [1.63, 9.35, 37.83], [1.73, 6.73, 36.87], [-0.76, 3.5, 36.87], [-0.03, 0.33, 36.06], [2.46, 3.55, 36.06], [-1.78, 6.82, 35.25], [0.71, 10.05, 35.25], [0.8, 7.42, 34.29], [-1.68, 4.2, 34.29], [3.38, 8.02, 33.33], [0.89, 4.79, 33.33], [-3.35, 8.07, 32.52], [-0.86, 11.29, 32.52], [-0.12, 8.11, 31.71], [-2.61, 4.89, 31.71], [2.48, 8.62, 30.75], [-0.03, 5.53, 30.69], [0.05, 2.86, 29.79], [2.52, 6.11, 29.72], [-1.63, 9.43, 29.19], [-4.23, 5.92, 28.96], [1.54, 9.32, 27.57], [-1.1, 6.29, 28.32], [-0.9, 3.79, 27.4], [2.42, 7.22, 25.99], [0.74, 4.98, 25.53], [-0.0, 1.24, 26.41], [-1.88, 8.77, 26.02]], "relaxed_positions_A": [[0.39, 5.49, 6.87], [2.4, 5.61, 6.92], [-2.66, 8.91, 7.43], [0.69, 2.6, 7.22], [-1.78, 10.3, 7.66], [-0.02, 10.56, 7.72], [-0.0, 7.2, 7.77], [-2.09, 7.42, 7.97], [0.36, 4.2, 9.49], [2.49, 4.06, 9.67], [-2.57, 7.23, 9.69], [-4.28, 7.06, 9.78], [3.19, 5.84, 10.31], [-0.05, 12.07, 10.4], [-0.0, 8.87, 10.47], [-2.11, 8.66, 10.6], [0.38, 5.44, 12.1], [2.48, 5.65, 12.23], [-2.55, 8.86, 12.3], [0.69, 2.61, 12.41], [-1.79, 10.28, 12.93], [-0.06, 10.48, 13.04], [-0.0, 7.24, 13.11], [-2.1, 7.45, 13.24], [0.38, 4.22, 14.73], [2.48, 4.01, 14.86], [-2.55, 7.25, 14.93], [-4.28, 7.06, 15.04], [3.18, 5.83, 15.56], [-0.06, 12.08, 15.67], [-0.0, 8.88, 15.74], [-2.1, 8.67, 15.87], [0.38, 5.44, 17.36], [2.48, 5.65, 17.49], [-2.55, 8.86, 17.56], [0.69, 2.61, 17.67], [-1.79, 10.28, 18.19], [-0.06, 10.48, 18.3], [-0.0, 7.24, 18.37], [-2.1, 7.45, 18.5], [0.38, 4.22, 19.98], [2.48, 4.03, 20.12], [-2.54, 7.26, 20.19], [-4.28, 7.08, 20.3], [3.19, 5.84, 20.85], [-0.06, 12.12, 20.92], [-0.01, 8.83, 20.93], [-2.11, 8.7, 21.09], [0.42, 5.44, 22.54], [2.48, 5.66, 22.82], [-2.51, 8.78, 22.83], [0.73, 2.6, 22.97], [-1.76, 10.28, 23.4], [-0.14, 10.43, 23.17], [-0.06, 7.17, 23.58], [-2.06, 7.4, 23.69], [0.39, 11.93, 6.87], [-2.57, 5.61, 6.92], [2.31, 8.91, 7.43], [0.69, 9.04, 7.22], [-1.78, 3.86, 7.66], [-0.02, 4.11, 7.72], [-0.0, 0.76, 7.77], [2.89, 7.42, 7.97], [0.36, 10.65, 9.49], [-2.49, 4.06, 9.67], [2.41, 7.23, 9.69], [0.7, 7.06, 9.78], [-1.78, 5.84, 10.31], [-0.05, 5.63, 10.4], [-0.0, 2.42, 10.47], [2.87, 8.66, 10.6], [0.38, 11.89, 12.1], [-2.49, 5.65, 12.23], [2.42, 8.86, 12.3], [0.69, 9.05, 12.41], [-1.79, 3.84, 12.93], [-0.06, 4.03, 13.04], [-0.0, 0.79, 13.11], [2.87, 7.45, 13.24], [0.38, 10.67, 14.73], [-2.49, 4.01, 14.86], [2.42, 7.25, 14.93], [0.69, 7.06, 15.04], [-1.79, 5.83, 15.56], [-0.06, 5.64, 15.67], [-0.0, 2.43, 15.74], [2.87, 8.67, 15.87], [0.38, 11.89, 17.36], [-2.49, 5.65, 17.49], [2.42, 8.86, 17.56], [0.69, 9.05, 17.67], [-1.79, 3.84, 18.19], [-0.06, 4.03, 18.3], [-0.0, 0.79, 18.37], [2.87, 7.45, 18.5], [0.38, 10.68, 20.01], [-2.47, 4.01, 20.13], [2.43, 7.26, 20.2], [0.7, 7.05, 20.28], [-1.8, 5.83, 20.81], [-0.08, 5.64, 20.89], [0.0, 2.42, 21.02], [2.86, 8.66, 21.16], [0.41, 11.94, 22.66], [-2.45, 5.64, 22.84], [2.49, 8.84, 22.9], [0.73, 9.03, 22.96], [-1.73, 3.83, 23.46], [-0.05, 4.04, 23.44], [0.07, 0.86, 23.86], [2.78, 7.42, 23.86], [0.04, 2.77, 47.0], [-1.77, 9.36, 46.02], [-4.16, 6.1, 46.08], [0.57, 10.13, 44.87], [-1.87, 6.91, 44.84], [-1.66, 4.13, 44.13], [0.81, 7.4, 44.11], [1.58, 4.26, 43.39], [4.04, 7.4, 43.43], [-0.16, 10.73, 42.34], [-2.67, 7.5, 42.33], [-2.49, 4.8, 41.49], [-0.01, 8.03, 41.49], [0.07, 5.4, 40.52], [2.56, 8.62, 40.52], [3.29, 5.45, 39.71], [0.81, 2.22, 39.71], [-3.43, 5.5, 38.9], [-0.94, 8.72, 38.9], [-0.85, 6.09, 37.94], [1.64, 9.32, 37.94], [1.73, 6.69, 36.98], [-0.76, 3.47, 36.98], [-0.03, 0.29, 36.17], [2.46, 3.51, 36.17], [-1.77, 6.79, 35.36], [0.71, 10.01, 35.36], [0.81, 7.38, 34.4], [-1.68, 4.16, 34.4], [3.38, 7.98, 33.44], [0.9, 4.76, 33.44], [-3.34, 8.03, 32.63], [-0.86, 11.25, 32.63], [-0.12, 8.08, 31.82], [-2.61, 4.85, 31.82], [2.5, 8.59, 30.95], [-0.03, 5.49, 30.79], [0.01, 2.84, 29.85], [2.51, 6.11, 29.86], [-1.6, 9.4, 29.25], [-4.26, 5.9, 29.02], [1.48, 9.38, 27.32], [-1.13, 6.24, 28.43], [-0.93, 3.78, 27.44], [2.42, 7.23, 25.94], [0.72, 4.99, 25.57], [-0.01, 1.23, 26.44], [-1.9, 8.77, 26.05]], "largest_force_eV_per_A": 0.075}, "notes_on_the_results": {"warnings": ["RbLuSe₂'s bare levels, and so the dipole, are those of its partly filled plane, and may be far from a real surface's. So may the line-up, where the crystals hardly bond.", "The joined cell has rearranged, moving an atom of Lu in RbLuSe₂ by 1.7 Å, and another search could end elsewhere."]}, "run_times": ["structure search with the learned potential PET-MAD and D3 (160 atoms): 460 s on 16 vCPUs (AMD EPYC).", "r²SCAN+rVV10 potentials and edges of a bulk crystal in our DFT code (16 atoms): 6 s on 16 vCPUs (AMD EPYC).", "HSE06 band edges of a bulk crystal in our DFT code (16 atoms): 16 s on 16 vCPUs (AMD EPYC).", "r²SCAN+rVV10 potentials and edges of a bulk crystal in our DFT code (4 atoms): 6 s on 16 vCPUs (AMD EPYC).", "HSE06 band edges of a bulk crystal in our DFT code (4 atoms): 39 s on 16 vCPUs (AMD EPYC).", "r²SCAN+rVV10 relaxation of a slab in our DFT code, 2 runs (48 to 160 atoms): 112 to 1,700 s each on 16 vCPUs (Intel Xeon).", "r²SCAN+rVV10 single point of a slab in our DFT code, 2 runs (48 to 160 atoms): 181 to 3,041 s each on 16 vCPUs (Intel Xeon).", "r²SCAN+rVV10 relaxation of a slab in our DFT code (112 atoms): 93 s on 16 vCPUs (Intel Xeon).", "r²SCAN+rVV10 single point of a slab in our DFT code (112 atoms): 115 s on 16 vCPUs (Intel Xeon)."]}